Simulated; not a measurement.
{"property": "segregation of a dopant, solute or vacancy to a planar fault", "host": "AlSb", "host_structure": "zinc-blende", "fault": "intrinsic stacking fault on (1 1 1)", "guest": "Zr on a site of Al, at a charge of +1", "series": ["Guests on sites of Al at the intrinsic stacking fault on (1 1 1) in zinc-blende AlSb"], "definition": "A segregation energy is that of the cell with the guest at a site, less that with it at the reference, 13.8 Å from the fault's middle. A negative one means that the fault binds the guest. The cell has a uniform background of opposite charge, and no free carriers. The record is for this charge alone, which needn't be the stable one. The fault is polar: in r²SCAN an electron's potential energy steps by +0.005 eV across it, as the height rises towards the cation face. So a positive guest lies 0.005 eV higher anywhere below the fault, until free carriers screen the step. Its energies are shifted to count from the crystal on the other side, with the repeated cell's own field taken out. Every method takes r²SCAN's step, so they agree more than they otherwise would. ", "method": "r²SCAN in VASP 6.6.1, with plane waves and PAW, in a fixed periodic cell of 192 sites, in which the faults lie 29 Å apart and the guest 15.1 Å from its images. The learned potential PET-MAD, which knows no charge, relaxed 20 starts, with the guest or its neighbours pushed off each site. r²SCAN relaxed every atom, from each ideal site, shaken and without symmetry. It took the PAW files Sb_GW, Al and Zr_sv, and our own optimiser moved the atoms. Any Bader charges are critic2's, on VASP's grid, and any moments are within the PAW spheres. The plane waves had a cutoff of 350 eV, with Gaussian smearing of 0.01 eV, and energies are taken to zero width. The k-mesh was 2×2×1, shifted off Γ. Each final structure was run with and without spin, unless it had closed shells and a gap of over 0.4 eV, and the lower state kept. HSE06 and PBEsol repeated the main sites as single points on r²SCAN's structures, at 350 and 350 eV. The structures were scaled by 0.998 for PBEsol, which brings the pure host to that functional's own volume. HSE06 began from r²SCAN's spin, at the one k-point (¼, ¼, ¼) and with a coarser grid for the orbitals, and its energies add r²SCAN's change from those to its own mesh and grid. There is no spin–orbit coupling, and no vibration or temperature. Neighbours are listed out to 3.26 Å, or to 1.22 times the nearest one's distance if that is more. The clean fault's and the perfect crystal's values are from smaller cells, with their own meshes and cutoffs. VASP's warning BRMIX is harmless where it comes from starting a charged cell with neutral atoms' densities.", "known_errors": "No segregation energy has been checked against a measurement. Wider or longer cells moved ten guests' energies by 0.003 eV (3%) on average, and at most by 0.019. A search with about three times the starts, and harder shakes, changed one of 32 cases drawn at random by over 0.01 eV: an interstitial H, by 0.08. None of those guests had a lone pair. Any checks and tests that are quoted were made in another program, our DFT code, on like cells. On 33 cases in semiconductors, the two programs' segregation energies differed on average by 0.005 eV (2%) in r²SCAN and 0.004 (2%) in HSE06, and at most by 0.04 of 1.5 eV.", "segregation_energy_on_the_site_nearest_the_fault's_middle_eV": {"r2SCAN": -0.1, "HSE06": -0.09, "PBEsol": -0.099}, "agreement": "The methods agree on the sign. They span 0.01, or 10% of their mean size.", "sites": [{"height_ang": 0.45, "segregation_energy_eV": {"r2SCAN": -0.1, "HSE06": -0.09, "PBEsol": -0.099}, "r2SCAN": {"without_the_guest": {"stacking": "hexagonal", "neighbours_ang": "3 Sb at 2.679, 1 Sb at 2.688"}, "neighbours_ang": "4 Sb at 2.817", "move_off_the_site_ang": 0.07, "bader_charge_e": 1.6, "gap_on_a_mesh_that_misses_the_band_edges_eV": 1.0}}, {"height_ang": -3.14, "segregation_energy_eV": {"r2SCAN": -0.058, "HSE06": -0.054, "PBEsol": -0.061}, "r2SCAN": {"without_the_guest": {"stacking": "hexagonal", "neighbours_ang": "3 Sb at 2.678, 1 Sb at 2.688"}, "neighbours_ang": "1 Sb at 2.803, 3 Sb at 2.815", "move_off_the_site_ang": 0.01, "bader_charge_e": 1.5, "gap_on_a_mesh_that_misses_the_band_edges_eV": 0.99}}, {"height_ang": 4.03, "segregation_energy_eV": {"r2SCAN": -0.054}, "r2SCAN": {"without_the_guest": {"stacking": "cubic", "neighbours_ang": "4 Sb at 2.676"}, "neighbours_ang": "3 Sb at 2.815, 1 Sb at 2.827", "move_off_the_site_ang": 0.09, "bader_charge_e": 1.6, "gap_on_a_mesh_that_misses_the_band_edges_eV": 0.93}}, {"height_ang": 11.17, "segregation_energy_eV": {"r2SCAN": 0.0}, "r2SCAN": {"without_the_guest": {"stacking": "cubic", "neighbours_ang": "4 Sb at 2.676"}, "neighbours_ang": "4 Sb at 2.813", "move_off_the_site_ang": 0.0, "bader_charge_e": 1.5, "gap_on_a_mesh_that_misses_the_band_edges_eV": 0.88}}, {"height_ang": -13.85, "role": "the reference", "stands_at_eV": 0.005, "r2SCAN": {"without_the_guest": {"stacking": "cubic", "neighbours_ang": "4 Sb at 2.676"}, "neighbours_ang": "4 Sb at 2.813", "move_off_the_site_ang": 0.0, "bader_charge_e": 1.5, "gap_on_a_mesh_that_misses_the_band_edges_eV": 0.87}}], "clean_fault_r2SCAN": {"energy_mJ_per_m2": 29.4, "expansion_along_the_normal_ang": 0.032, "volume_for_each_site_ang3": 29.55}, "perfect_crystal_r2SCAN": {"space_group": "F-43m (216)", "unstrained_cell_to_which_the_indices_refer": {"a_ang": 6.181, "b_ang": 6.181, "c_ang": 6.181, "alpha": 90.0, "beta": 90.0, "gamma": 90.0}, "bulk_modulus_at_fixed_shape_and_sites_GPa": 56, "unstrained_gap_on_its_own_denser_mesh_eV": 1.49}, "structures_r2SCAN": {"about": "The atoms are those nearest the guest, in Å from it, with z along the fault's normal.", "cell_ang": [[13.112, -7.57, 0.0], [0.0, 15.14, 0.0], [0.0, 0.0, 28.58]], "at_a_height_of_0.45_ang": ["Zr 0.000 0.000 0.000", "Sb -2.319 -1.339 -0.873", "Sb 0.000 2.678 -0.874", "Sb 2.320 -1.339 -0.874", "Sb 0.001 0.000 2.819", "Al -2.212 -1.277 -3.572", "Al 0.000 2.554 -3.572", "Al 2.212 -1.277 -3.573", "Sb 0.000 0.000 -4.400", "Al 2.235 3.832 0.089", "Al -2.201 -3.851 0.089", "Al -4.436 0.019 0.089", "Al -2.234 3.833 0.089", "Al 4.437 0.019 0.089", "Al 2.202 -3.852 0.089", "Al -2.221 -1.282 3.676", "Al 0.001 2.566 3.675", "Al 2.223 -1.282 3.675"], "at_the_reference": ["Zr 0.000 0.000 0.000", "Sb -2.295 1.325 -0.942", "Sb 0.002 0.000 2.813", "Sb 0.001 -2.650 -0.943", "Sb 2.297 1.325 -0.942", "Al -2.228 -3.823 0.015", "Al -4.425 -0.019 0.015", "Al -2.195 3.843 0.015", "Al 2.198 3.843 0.016", "Al 4.427 -0.019 0.016", "Al 2.230 -3.824 0.015", "Al -2.229 -1.288 3.610", "Al 2.232 -1.288 3.610", "Al 0.002 2.576 3.610", "Al -2.198 1.270 -3.637", "Al 2.199 1.270 -3.637", "Al 0.001 -2.538 -3.638"]}, "run_times": ["r²SCAN relaxation of the perfect crystal, in VASP (2 atoms): 139 s on 16 vCPUs (AMD EPYC).", "r²SCAN relaxation of a fault, with single points of it and of the perfect crystal, in VASP, 2 runs (16 to 28 atoms): 606 to 911 s each on 32 vCPUs (AMD EPYC, Intel Xeon).", "a search of a guest's sites and forms on the learned potential PET-MAD (192 atoms): 113 s on 16 vCPUs (AMD EPYC).", "r²SCAN runs of the wide cell without a guest, in VASP, 2 runs (192 atoms): 1,268 to 4,555 s each on 32 vCPUs (AMD EPYC, Intel Xeon).", "r²SCAN relaxation and single point of a guest at one site, in VASP, 5 runs (192 atoms): 1,828 to 4,061 s each on 32 vCPUs (AMD EPYC, Intel Xeon).", "HSE06 single points on r²SCAN's structures, in VASP, 3 runs (192 atoms): 2,319 to 2,467 s each on 32 vCPUs (AMD EPYC).", "PBEsol search for the perfect crystal's volume, in VASP (2 atoms): 26 s on 16 vCPUs (AMD EPYC).", "PBEsol single points on r²SCAN's structures, in VASP, 3 runs (192 atoms): 435 to 563 s each on 32 vCPUs (AMD EPYC)."]}